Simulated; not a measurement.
{"formula": "Ra2MgRuO6", "space_group": "Fm-3m", "property": "magnetic ground state among collinear orders", "method": {"name": "r²SCAN", "program": "dft", "known_error": "On oxides and halides that come out as metals without a U in our tests, it told rightly whether a magnet has a net moment or is an antiferromagnet in 25 of 44, and gave moments to 32 of 38 that have no magnetic order."}, "notes": ["The moments are spins alone, and a site's is that within a sphere whose radius is about 0.4 of its atom's shortest bond. That holds only a third to three quarters of a 4d or 5d ion's spin.", "The values with spin–orbit coupling rest on a further run, with no atom moved and the spins started along c. All the others leave it out.", "Nearly all the compounds of Ra from which the hull is built are copies of like elements' compounds, so a missing competing phase is likelier than usual.", "Without a U, r²SCAN can turn an insulating oxide or halide with moments into a metal.", "The magnetic orders were compared without spin–orbit coupling, which is strong on Ru, and can change which is lowest.", "r²SCAN can give a metal moments that are too large, or that the real one lacks, and can choose the wrong order."], "caution": "Some of these results are doubtful; see the notes after them.", "values": {"magnetic_order": "antiferromagnetic", "kind_of_order_is_decided_in_this_method": true, "net_moment_μB_per_formula_unit": 0.0, "site_moments_μB": {"Ru": [1.03, -1.03], "O": [0.07, -0.07]}, "with_spin_orbit": {"sizes_of_spin_moments_μB": {"Ru": 1.04}}, "without_it_on_the_same_k_points": {"sizes_of_spin_moments_μB": {"Ru": 1.03}}, "list_of_orders": [{"order": "the ground state's order (spins opposed in half of the Ru–Ru pairs at 5.79 Å)", "energy_meV_per_magnetic_atom": -14.9}, {"order": "spins opposed in 2/3 of the Ru–Ru pairs at 5.79 Å", "energy_meV_per_magnetic_atom": -7.3}, {"order": "parallel spins", "energy_meV_per_magnetic_atom": 0}, {"order": "no moments", "energy_meV_per_magnetic_atom": 303}]}, "structure": {"cell": {"a": 8.179}, "sites": [["Ra", "8c", 0.25, 0.25, 0.25], ["Mg", "4a", 0, 0, 0], ["Ru", "4b", 0.5, 0.5, 0.5], ["O", "24e", 0.2629, 0, 0]], "relaxed_in": "r²SCAN", "starting_structure": "a guess, made by putting other elements into another crystal's structure, with its cell estimated from like compounds, by learned potentials and a fit to DFT's volumes"}, "ground_state": {"method": "r²SCAN", "program": "dft", "energy_above_hull_meV_per_atom": 21}, "notes_on_the_results": {"notes": ["By their coarse meshes of k-points, the list's energies can be several meV off.", "Spins are opposed in half of the Ru–Ru pairs at 5.78 Å and in all at 8.18 Å. The spins form alternating (111) layers, 4.7 Å apart.", "This is the lowest state found from eight collinear starts. The list's distances and energies, per Ru, are from rougher runs with fewer k-points, on the structure relaxed from parallel spins. With the two compared states relaxed and with the full k-points, this state lies 16.6 meV per Ru below parallel spins.", "The Ru ions lie on a symmetry axis and, by a rough count from the net moment, may have their d level partly filled. Uniform strains that split it led to no clearly lower state, but no run started from a Jahn–Teller distortion that alternates from ion to ion. So r²SCAN could have missed a gap that needs such a distortion, or an order of the orbitals or charges."]}}